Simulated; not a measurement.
{"property": "segregation of a dopant, solute or vacancy to a planar fault", "host": "SiC", "host_structure": "zinc-blende", "fault": "antiphase boundary on (1 1 0)", "guest": "interstitial He, neutral", "series": ["Interstitials at the antiphase boundary on (1 1 0) in zinc-blende SiC"], "definition": "A segregation energy is that of the cell with the guest at a site, less that with it at the reference, 7.0 Å from the fault's middle. A negative one means that the fault binds the guest. The two elements change places across the boundary, so that as built like atoms bond, as many of each. As the clean fault relaxed, its two sides moved 0.4 Å sideways from the ideal structure's. The record is for this charge alone, which needn't be the stable one.", "method": "r²SCAN, with plane waves and PAW, in a fixed periodic cell of 352 sites, in which the faults lie 17 Å apart and the guest 10.7 Å from its images. The learned potential PET-MAD, which knows no charge, relaxed 46 starts, in the empty spheres and bonds near the fault and far from it. r²SCAN relaxed every atom from 9 starts, among them the potential's lowest forms, shaken and without symmetry. The plane waves faded out smoothly about a cutoff of 390 eV, with Gaussian smearing of 0.01 eV, and energies are taken to zero width. The k-mesh was 2×2×1, shifted off Γ. The DFT code's search for lower electronic states ran on each final structure, and included magnetic ones. HSE06 and PBEsol repeated the main sites as single points on r²SCAN's structures, at 390 and 390 eV. The structures were scaled by 1.000 for PBEsol, which brings the pure host to that functional's own volume. There is no spin–orbit coupling, and no vibration or temperature. Neighbours are listed out to 2.30 Å, or to 1.22 times the nearest one's distance if that is more.", "known_errors": "No segregation energy has been checked against a measurement. Wider or longer cells moved ten guests' energies by 0.003 eV (3%) on average, and at most by 0.019. A search with about three times the starts, and harder shakes, changed one of 32 cases drawn at random by over 0.01 eV: an interstitial H, by 0.08. None of those guests had a lone pair.", "segregation_energy_on_the_lowest_site_found_in_the_fault's_own_layers_eV": {"r2SCAN": -0.324, "HSE06": -0.322, "PBEsol": -0.315}, "agreement": "The methods agree on the sign. They span 0.009, or 3% of their mean size.", "sites": [{"height_ang": -0.72, "segregation_energy_eV": {"r2SCAN": 0.159}, "r2SCAN": {"neighbours_ang": "1 Si at 1.801, 2 C at 1.936, 1 C at 2.024, 2 C at 2.169, 1 Si at 2.216, 1 Si at 2.244, 2 Si at 2.257", "gap_on_a_mesh_that_misses_the_band_edges_eV": 1.37}}, {"height_ang": -0.73, "segregation_energy_eV": {"r2SCAN": -0.324, "HSE06": -0.322, "PBEsol": -0.315}, "r2SCAN": {"neighbours_ang": "1 Si at 1.930, 2 Si at 2.000, 1 C at 2.052, 1 C at 2.125, 1 C at 2.268, 2 Si at 2.280, 2 C at 2.281", "gap_on_a_mesh_that_misses_the_band_edges_eV": 1.37}}, {"height_ang": 3.9, "segregation_energy_eV": {"r2SCAN": -0.008}, "r2SCAN": {"neighbours_ang": "1 Si at 1.931, 2 Si at 1.948, 1 Si at 1.966, 2 C at 2.173, 1 C at 2.187, 3 C at 2.200", "gap_on_a_mesh_that_misses_the_band_edges_eV": 1.37}}, {"height_ang": -5.43, "segregation_energy_eV": {"r2SCAN": 0.004}, "r2SCAN": {"neighbours_ang": "1 Si at 1.933, 2 Si at 1.943, 1 Si at 1.952, 4 C at 2.196, 2 C at 2.208", "gap_on_a_mesh_that_misses_the_band_edges_eV": 1.37}}, {"height_ang": -5.43, "segregation_energy_eV": {"r2SCAN": 0.521}, "r2SCAN": {"neighbours_ang": "3 C at 1.938, 1 C at 1.945, 3 Si at 2.200, 3 Si at 2.216", "gap_on_a_mesh_that_misses_the_band_edges_eV": 1.36}}, {"height_ang": -6.98, "role": "the reference", "stands_at_eV": 0.0, "r2SCAN": {"neighbours_ang": "3 Si at 1.944, 1 Si at 1.950, 3 C at 2.192, 3 C at 2.197", "gap_on_a_mesh_that_misses_the_band_edges_eV": 1.38}}], "relaxation_volume_at_the_reference_from_the_cell's_pressure_r2SCAN_ang3": 3.9, "clean_fault_r2SCAN": {"energy_mJ_per_m2": 2265, "expansion_along_the_normal_ang": 0.091, "volume_for_each_site_ang3": 10.39}, "perfect_crystal_r2SCAN": {"space_group": "F-43m (216)", "unstrained_cell_to_which_the_indices_refer": {"a_ang": 4.356, "b_ang": 4.356, "c_ang": 4.356, "alpha": 90.0, "beta": 90.0, "gamma": 90.0}, "bulk_modulus_at_fixed_shape_and_sites_GPa": 227, "unstrained_gap_eV": 1.72}, "structures_r2SCAN": {"about": "The atoms are those nearest the guest, in Å from it, with z along the fault's normal.", "cell_ang": [[6.161, -8.713, 0.0], [6.161, 8.713, 0.0], [0.0, 0.0, 34.066]], "at_a_height_of_-0.73_ang": ["He 0.000 0.000 0.000", "Si 0.000 1.018 -1.640", "Si -1.593 -1.202 -0.142", "Si 1.592 -1.202 -0.142", "C 0.000 1.414 1.487", "C 0.000 2.125 -0.014", "C 0.000 -2.268 -0.006", "Si -1.571 0.312 1.623", "Si 1.571 0.312 1.623", "C -1.548 -0.091 -1.673", "C 1.548 -0.090 -1.673", "C 0.000 -2.956 1.480"], "at_the_reference": ["He 0.000 0.000 0.000", "Si 0.000 -1.117 -1.589", "Si 1.586 1.125 -0.001", "Si -1.587 1.125 -0.001", "Si 0.000 -1.116 1.600", "C 0.000 -2.191 0.005", "C 1.553 0.005 1.547", "C -1.554 0.005 1.547", "C 1.553 0.004 -1.553", "C -1.553 0.004 -1.553", "C 0.000 2.199 0.006"]}, "run_times": ["r²SCAN relaxation of the perfect crystal, in the DFT code (2 atoms): 8 s on 8 vCPUs (AMD EPYC).", "a search of a boundary's structures on the learned potential PET-MAD (44 atoms): 53 s on 16 vCPUs (Intel Xeon).", "r²SCAN relaxation of a fault, with single points of it and of the perfect crystal, in the DFT code (44 atoms): 201 s on 16 vCPUs (AMD EPYC).", "a search of a guest's sites and forms on the learned potential PET-MAD (352 atoms): 341 s on 16 vCPUs (Intel Xeon).", "r²SCAN runs of the wide cell without a guest, in the DFT code, 2 runs (352 atoms): 26 to 88 s each on 16 vCPUs (AMD EPYC, Intel Xeon).", "r²SCAN relaxation and single point of a guest at one site, in the DFT code, 9 runs (353 atoms): 248 to 496 s each on 16 vCPUs (AMD EPYC, Intel Xeon).", "HSE06 single points on r²SCAN's structures, in the DFT code (353 atoms): 38 s on one H100.", "PBEsol search for the perfect crystal's volume, in the DFT code (2 atoms): 3 s on 8 vCPUs (AMD EPYC).", "PBEsol single points on r²SCAN's structures, in the DFT code, 2 runs (353 atoms): 246 to 304 s each on 16 vCPUs (AMD EPYC 9755, Intel Xeon)."]}